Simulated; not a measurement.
{"series": "Diffusion of Zr in place of Si, with one Si vacancy, along grain boundaries of NiSi (MnP type)", "what_changes": "the boundary", "about": "These values are gathered from the members' own records, and the series may have further members that aren't given here. A pair of members is compared in the methods that have both. The methods disagree on it if two put it in opposite orders, each by more than any stated margin, and it's otherwise too close to tell if one is within that margin. Signs are counted likewise. A percentage is null where the mean size is within the margin. Agreement between methods doesn't show that they're right.", "quantities": [{"quantity": "migration barrier in the easiest direction, in eV", "methods_and_checks": ["r²SCAN forms and saddles in the DFT code, from a learned potential's search, with the other methods as single points on those structures, scaled to their own lattices. They're at 0 K, with one defect in a small periodic cell. Each migration barrier counts from the lowest state in its own cell, so a boundary that binds the mover can have a higher one than the crystal and still carry more. A migration barrier leaves out the cost of forming the defect. Antisites weren't sought beside a guest, while one of the host's own defects stands for any small group that was found with that atom less or more. Too few measurements could be compared to pass or fail our migration barriers in conducting compounds. The mean error of r²SCAN was 1.56 eV for 3 loosely measured activation energies of guests in films of TiN (205% of their size, with all of ours too high). Such measurements disagree widely, and a film may have open gaps between its grains."], "members": [{"member": "(011) twin boundary", "r²SCAN": 1.79, "PBEsol": 1.8, "RPBE": 1.58}, {"member": "(101) twin boundary", "r²SCAN": 1.78, "PBEsol": 1.75, "RPBE": 1.5}, {"member": "(110) twin boundary", "r²SCAN": 2.34, "PBEsol": 2.44, "RPBE": 2.13}], "agreement": {"margin": 0.05, "all methods": {"on_each_member's_sign": {"agree": 3, "disagree": 0}, "on_each_pair's_order": {"agree": 2, "disagree": 0, "too_close_to_tell": 1}}, "PBEsol against r²SCAN": {"on_each_member's_sign": {"agree": 3, "disagree": 0}, "on_each_pair's_order": {"agree": 2, "disagree": 0, "too_close_to_tell": 1}, "mean_difference": 0.0267, "mean_absolute_difference_as_percent_of_the_mean_size": 2.4, "mean_absolute_difference_in_changes_between_members_as_percent_of_their_mean_size": 23.2}, "RPBE against r²SCAN": {"on_each_member's_sign": {"agree": 3, "disagree": 0}, "on_each_pair's_order": {"agree": 2, "disagree": 0, "too_close_to_tell": 1}, "mean_difference": -0.233, "mean_absolute_difference_as_percent_of_the_mean_size": 11.8, "mean_absolute_difference_in_changes_between_members_as_percent_of_their_mean_size": 12.5}}}, {"quantity": "segregation energy of the lowest state, in eV (negative where it's bound)", "methods_and_checks": ["r²SCAN forms and saddles in the DFT code, from a learned potential's search, with the other methods as single points on those structures, scaled to their own lattices. They're at 0 K, with one defect in a small periodic cell. Each migration barrier counts from the lowest state in its own cell, so a boundary that binds the mover can have a higher one than the crystal and still carry more. A migration barrier leaves out the cost of forming the defect. Antisites weren't sought beside a guest, while one of the host's own defects stands for any small group that was found with that atom less or more. Too few measurements could be compared to pass or fail our migration barriers in conducting compounds. The mean error of r²SCAN was 1.56 eV for 3 loosely measured activation energies of guests in films of TiN (205% of their size, with all of ours too high). Such measurements disagree widely, and a film may have open gaps between its grains. "], "members": [{"member": "(011) twin boundary", "r²SCAN": -0.29, "PBEsol": -0.29, "RPBE": -0.3}, {"member": "(101) twin boundary", "r²SCAN": -0.75, "PBEsol": -0.55, "RPBE": -0.58}, {"member": "(110) twin boundary", "r²SCAN": -1.41, "PBEsol": -1.47, "RPBE": -1.3}], "agreement": {"margin": 0.05, "all methods": {"on_each_member's_sign": {"agree": 3, "disagree": 0}, "on_each_pair's_order": {"agree": 3, "disagree": 0}}, "PBEsol against r²SCAN": {"on_each_member's_sign": {"agree": 3, "disagree": 0}, "on_each_pair's_order": {"agree": 3, "disagree": 0}, "mean_difference": 0.0467, "mean_absolute_difference_as_percent_of_the_mean_size": 10.6, "mean_absolute_difference_in_changes_between_members_as_percent_of_their_mean_size": 23.2}, "RPBE against r²SCAN": {"on_each_member's_sign": {"agree": 3, "disagree": 0}, "on_each_pair's_order": {"agree": 3, "disagree": 0}, "mean_difference": 0.09, "mean_absolute_difference_as_percent_of_the_mean_size": 11.8, "mean_absolute_difference_in_changes_between_members_as_percent_of_their_mean_size": 16.1}}}, {"quantity": "migration barrier in the easiest direction less the perfect crystal's, in eV", "methods_and_checks": ["r²SCAN forms and saddles in the DFT code, from a learned potential's search, with the other methods as single points on those structures, scaled to their own lattices. They're at 0 K, with one defect in a small periodic cell. Each migration barrier counts from the lowest state in its own cell, so a boundary that binds the mover can have a higher one than the crystal and still carry more. A migration barrier leaves out the cost of forming the defect. Antisites weren't sought beside a guest, while one of the host's own defects stands for any small group that was found with that atom less or more. Too few measurements could be compared to pass or fail our migration barriers in conducting compounds. The mean error of r²SCAN was 1.56 eV for 3 loosely measured activation energies of guests in films of TiN (205% of their size, with all of ours too high). Such measurements disagree widely, and a film may have open gaps between its grains."], "members": [{"member": "(011) twin boundary", "r²SCAN": 0.44, "PBEsol": 0.57, "RPBE": 0.4}, {"member": "(101) twin boundary", "r²SCAN": 0.42, "PBEsol": 0.51, "RPBE": 0.32}, {"member": "(110) twin boundary", "r²SCAN": 0.98, "PBEsol": 1.21, "RPBE": 0.95}], "agreement": {"margin": 0.05, "all methods": {"on_each_member's_sign": {"agree": 3, "disagree": 0}, "on_each_pair's_order": {"agree": 2, "disagree": 0, "too_close_to_tell": 1}}, "PBEsol against r²SCAN": {"on_each_member's_sign": {"agree": 3, "disagree": 0}, "on_each_pair's_order": {"agree": 2, "disagree": 0, "too_close_to_tell": 1}, "mean_difference": 0.15, "mean_absolute_difference_as_percent_of_the_mean_size": 24.5, "mean_absolute_difference_in_changes_between_members_as_percent_of_their_mean_size": 25.0}, "RPBE against r²SCAN": {"on_each_member's_sign": {"agree": 3, "disagree": 0}, "on_each_pair's_order": {"agree": 2, "disagree": 0, "too_close_to_tell": 1}, "mean_difference": -0.0567, "mean_absolute_difference_as_percent_of_the_mean_size": 9.2, "mean_absolute_difference_in_changes_between_members_as_percent_of_their_mean_size": 12.5}}}, {"quantity": "activation energy of that mover's dilute flux in the easiest direction less the perfect crystal's, in eV (with the segregation energy counted)", "methods_and_checks": ["r²SCAN forms and saddles in the DFT code, from a learned potential's search, with the other methods as single points on those structures, scaled to their own lattices. They're at 0 K, with one defect in a small periodic cell. Each migration barrier counts from the lowest state in its own cell, so a boundary that binds the mover can have a higher one than the crystal and still carry more. A migration barrier leaves out the cost of forming the defect. Antisites weren't sought beside a guest, while one of the host's own defects stands for any small group that was found with that atom less or more. Too few measurements could be compared to pass or fail our migration barriers in conducting compounds. The mean error of r²SCAN was 1.56 eV for 3 loosely measured activation energies of guests in films of TiN (205% of their size, with all of ours too high). Such measurements disagree widely, and a film may have open gaps between its grains. "], "members": [{"member": "(011) twin boundary", "r²SCAN": 0.15, "PBEsol": 0.27, "RPBE": 0.11}, {"member": "(101) twin boundary", "r²SCAN": -0.32, "PBEsol": -0.04, "RPBE": -0.26}, {"member": "(110) twin boundary", "r²SCAN": -0.43, "PBEsol": -0.26, "RPBE": -0.34}], "agreement": {"margin": 0.05, "all methods": {"on_each_member's_sign": {"agree": 2, "disagree": 0, "too_close_to_tell": 1}, "on_each_pair's_order": {"agree": 3, "disagree": 0}}, "PBEsol against r²SCAN": {"on_each_member's_sign": {"agree": 2, "disagree": 0, "too_close_to_tell": 1}, "on_each_pair's_order": {"agree": 3, "disagree": 0}, "mean_difference": 0.19, "mean_absolute_difference_as_percent_of_the_mean_size": 63.3, "mean_absolute_difference_in_changes_between_members_as_percent_of_their_mean_size": 27.6}, "RPBE against r²SCAN": {"on_each_member's_sign": {"agree": 3, "disagree": 0}, "on_each_pair's_order": {"agree": 3, "disagree": 0}, "mean_difference": 0.0367, "mean_absolute_difference_as_percent_of_the_mean_size": 21.1, "mean_absolute_difference_in_changes_between_members_as_percent_of_their_mean_size": 22.4}}}]}